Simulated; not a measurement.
{"formula": "Ti2Pt2In", "space_group": "P4_2/mnm", "property": "Bader charges", "method": {"name": "r²SCAN, with Bader's analysis of the density", "program": "our DFT code", "known_error": "In our tests on over 100 crystals, our DFT code's and VASP's mean charges of an element differed by 0.01 e in the median, and by about 0.3 e at most, in perchlorates, where our DFT code's match a calculation with all the electrons."}, "notes": ["A Bader charge is not an oxidation state: in a salt it's usually smaller, and in an alloy it also counts how the atoms share the space.", "Our own script averages the atoms' charges, and gives any maximum of the density on a bond between two like atoms of a non-metal or metalloid to those atoms.", "Electrons between the atoms, as in an electride, count as an atom's unless the density has a maximum there.", "The values leave out spin–orbit coupling."], "values": {"mean_charges_e": {"Ti": 1.55, "Pt": -1.62, "In": 0.14}, "mean_basin_volumes_Å3": {"Ti": 10.0, "Pt": 22.8, "In": 20.0}}, "structure": {"cell": {"a": 7.279, "c": 6.455}, "sites": [["Ti", "4f", 0.147, 0.147, 0], ["Ti", "4g", 0.3168, 0.6832, 0], ["Pt", "8j", 0.3674, 0.3674, 0.2187], ["In", "4d", 0, 0.5, 0.25]], "relaxed_in": "r²SCAN", "starting_structure": "a guess, made by putting other elements into another crystal's structure, and relaxing or resizing it with learned potentials"}, "ground_state": {"method": "r²SCAN", "program": "our DFT code", "energy_above_hull_meV_per_atom": 0, "magnetic_order": "none"}, "run_times": {"this_property": ["Our DFT code, r²SCAN single point with Bader charges (20 atoms, 250 k-points): 12 s on 16 vCPUs (AMD EPYC)."]}}